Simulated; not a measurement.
{"formula": "Rb2CoBeH6", "space_group": "P-3m1", "property": "band gap", "method": {"name": "HSE06, without phonons or spin–orbit coupling", "program": "dft", "known_error": "In our tests HSE06 and r²SCAN disagreed on which magnets are half-metals, as on Co₂MnSi and Co₂FeSi, and we have no test of one spin's gap against measurement."}, "notes": ["The run keeps the crystal's symmetry, so it could miss a gap that needs orbitals or charges to order.", "HSE06 exaggerates a metal's splitting of the spins, and can make a half-metal of one that really has no such gap, or no moments.", "The remaining notes are on the crystal's structure and ground state.", "r²SCAN can give a metal moments that are too large, or that the real one lacks, and can choose the wrong order."], "values": {"band_gap_eV": 0.0, "gap_of_one_spin_eV": 4.63, "sizes_of_the_largest_moments_within_atomic_spheres_μB": {"Co": 0.85}}, "structure": {"cell": {"a": 5.873, "c": 4.235}, "sites": [["Rb", "2d", "1/3", "2/3", 0.2542], ["Co", "1a", 0, 0, 0], ["Be", "1b", 0, 0, 0.5], ["H", "6i", 0.1237, 0.8763, 0.7603]], "relaxed_in": "r²SCAN", "starting_structure": "a guess, made by putting other elements into another crystal's structure, and relaxing or resizing it with learned potentials"}, "ground_state": {"method": "r²SCAN", "program": "dft", "energy_above_hull_meV_per_atom": 0, "band_gap_eV": 0.0, "magnetic_order": "ferromagnetic"}, "notes_on_the_results": {"notes": ["It is a half-metal in HSE06: the minority spin has a gap of 4.63 eV, with the Fermi level about 3.2 eV above the gap's lower edge.", "In r²SCAN it is a half-metal too."]}, "run_times": {"this_property": ["HSE06 single point with band energies, 2 runs (10 atoms, 144 k-points, bands at 2 k-points, spin-polarised): 16 to 33 s each on 16 vCPUs.", "PBEsol+U single point, 6 runs (10 atoms, 36 k-points, spin-polarised): 5 to 14 s each on 4 vCPUs (Intel Xeon), summing to 52 s.", "PBEsol+U search for the lowest filling of the orbitals (10 atoms, 36 k-points, spin-polarised, light settings): 16 s on 4 vCPUs (Intel Xeon).", "Together these used 18 vCPU-minutes."]}}